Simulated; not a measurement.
{"formula": "Fr4Ca3H10", "space_group": "I4/mmm", "property": "orbital make-up of the electronic states", "method": {"name": "r²SCAN, with Löwdin's projections of the states", "program": "our DFT code", "known_error": "In our tests on 61 crystals, our DFT code and VASP agreed within 0.05 eV on a centre and 1 point on a share nine times in ten, but another choice of orbitals often changes a share by 10 to 60% of itself, and typically moves a centre by 0.1 eV, or by 0.3 for an early metal's d and 0.7 for a metal's p."}, "notes": ["Our DFT code projects the states on free atoms' orbitals, made orthogonal by Löwdin's method, and our own script averages over energy, so counts and shares are approximate.", "A shell's centre is the mean energy of the middle 80% of its filled states, over all its element's atoms, and its marks are the means around their 10% and 90% points. Its count includes its share of the bonds, so a formally empty shell has one too.", "Energies are from the valence-band top, and states are counted down to −12 eV. A shell may have gaps between its marks, so its centre is a mean and needn't be a level. Weight in a distant band can pull a mark far out, and the centre too.", "The shares of the highest filled and the lowest empty state are means over any states that are degenerate with them. Those within 0.3 eV can differ, since a flatter band nearby can outweigh that state.", "The rest of the states lies in shells that aren't named, such as most elements' outer s, or in no orbital, as between the atoms. At the lowest empty state it is so large that the named shells are a poor description. Most metals' empty p shells aren't projected on, so their neighbours' counts and shares take in part of that weight.", "The empty d shell of Ca is projected on for the shares, and not for the counts.", "The d shell of Ca is wide enough to take in part of the neighbours' states, so its weight in the filled states can be too high.", "The values leave out spin–orbit coupling.", "The remaining notes are on the crystal's structure and ground state.", "Nearly all the compounds of Fr from which the hull is built are copies of like elements' compounds, so a missing competing phase is likelier than usual.", "The gap in r²SCAN is typically 20 to 30% too narrow, by our tests."], "structure": {"cell": {"a": 4.639, "c": 34.432}, "sites": [["Fr", "4e", 0, 0, 0.2962], ["Fr", "4e", 0, 0, 0.4324], ["Ca", "2a", 0, 0, 0], ["Ca", "4e", 0, 0, 0.1352], ["H", "4c", 0, 0.5, 0], ["H", "4e", 0, 0, 0.0674], ["H", "4e", 0, 0, 0.2015], ["H", "8g", 0, 0.5, 0.1358]], "relaxed_in": "r²SCAN", "starting_structure": "a guess, made by putting other elements into another crystal's structure, with its cell estimated from like compounds, by learned potentials and a fit to DFT's volumes"}, "values": {"filled_shells": {"H 1s": {"electrons_per_atom": 1.6, "centre_eV": -0.88, "lower_mark_eV": -1.9, "upper_mark_eV": -0.4}}, "shares_within_0.3_eV_of_the_valence_band_top_percent": {"H 1s": 82, "Ca 3d": 7, "the rest": 11}, "shares_within_0.3_eV_of_the_conduction_band_bottom_percent": {"Ca 3d": 60, "H 1s": 2, "the rest": 39}, "shares_of_the_highest_filled_state_percent": {"H 1s": 88, "Ca 3d": 3, "the rest": 9}, "shares_of_the_lowest_empty_state_percent": {"Ca 3d": 57, "the rest": 43}}, "ground_state": {"method": "r²SCAN", "program": "our DFT code", "energy_above_hull_meV_per_atom": 7, "magnetic_order": "none"}, "run_times": {"this_property": ["Our DFT code, r²SCAN single point with density of states, 2 runs (17 atoms, 6×6×6 k-mesh, 12×12×12 k-mesh for the density of states): 37 to 47 s each on 16 vCPUs (Intel Xeon).", "Of these, the runs added for the analysis of the shells (methods run: r²SCAN) used 9.9 vCPU-minutes.", "Of these, the runs added for the analysis of the band edges (methods run: r²SCAN) used 13 vCPU-minutes.", "A calculation may also rest on runs that weren't added for it."]}}